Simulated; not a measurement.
{"material": "C2/m NbAs₂(001) on Pbcn AlTaO₄(010)", "family": "metals on semiconductors and insulators", "design": {"substrate": "AlTaO4", "film": "NbAs2", "fit": 1}, "method": "One abrupt interface between two stoichiometric slabs in vacuum, at 0 K, with the film strained to the substrate. Indices are on the axes of each space group's standard setting. Each crystal was relaxed beforehand in r²SCAN+rVV10 in VASP. The learned potential PET-MAD ranked its faces and endings, and with D3 chose the arrangement, and but for magnetic metals and some other magnets set the film's thinning and inner displacements and each slab's far face, which DFT holds as they are. r²SCAN+rVV10 in our DFT code (PAW, 480 eV, dipole correction) relaxed up to 6 Å on each side of the interface, and the same atoms of each slab alone, for up to three pairs of endings. The values are those of the pair with the highest work of separation less the cost of its two cuts, which is the potential's less what the bare slabs gain in DFT. Band edges are those of the unstrained bulk crystals in HSE06, plus any spin–orbit shift from r²SCAN in VASP, lined up by the atoms' potentials in each slab's middle, and followed to the interface along any field there.", "check_against_measurements": {"summary": "The barriers were compared with published measurements on 249 pairs, whatever face was measured and with a pair's two barriers related by its measured gap, and were 0.45 eV off for electrons and 0.53 for holes (root mean square), with the largest misses on wide gaps. Their differences between two substrates under one metal beat predicting none, though for electrons only narrowly without the gaps of over 5 eV, but those between two metals on one substrate didn't: they were 0.44 eV off against 0.38, though 70% of those measured at 0.2 eV or more had the right sign. The works were compared with those of 62 pairs, mostly from liquid drops on ceramics or glass and then raised by 28% (the median by which the solid metals' calculated surface energies exceed their liquids' measured surface tensions), and were 0.76 J/m² too high on average, most of all on nitrides, SiC and diamond, and their differences were worse than predicting none (1.04 against 0.54 J/m²). The dipole is unchecked. Where two metals' barriers were calculated to differ by 0.65 eV or more, the measured difference was typically a third of that, so a ranking of metals is the calculation's, and may not hold in real contacts. The 25 electron barriers that were calculated at 0.6 eV or less, with 1.5 eV or more for holes, were 0.5 eV too low on average. About a fifth of the library was added after this comparison: most of its magnets, ordered alloys and semimetals, every crystal of over 24 atoms, and those with Pr, Nd or a noble gas. Eleven electron barriers with those metals, seven of them Cr's, were then 0.77 eV off, or 0.43 without Cr on BN, which was 2.2 eV too low. Three more were stopped unfinished.", "properties": {"electron barrier": {"bar": "missed, with an error in a change of substrate of 0.63 eV, against a bar of 0.40 and 1.31 for predicting no change", "least_change_taken_as_resolved": "0.65 eV"}, "hole barrier": {"bar": "missed, with an error in a change of substrate of 0.80 eV, against a bar of 0.40 and 1.71 for predicting no change", "least_change_taken_as_resolved": "0.8 eV"}}, "failed": {"a barrier's change between two metals on one substrate": "an error of 0.44 eV, against a bar of 0.40 and 0.38 for predicting no change", "work of separation": "an error in a change of 1.04 J/m², against a bar of 0.45 and 0.54 for predicting no change"}}, "known_limit": "Against measurements of liquid metals on crystals with a gap, this method's works of separation did worse than predicting no change. They are those of ideal, clean faces, and can be many times the measured ones, above all on diamond, SiC and nitrides.", "warnings": ["Nothing tests how far the two crystals would react in time, or whether this interface could be grown. Other faces, endings or oxygen contents can give very different values."], "caution": "Some of these results are doubtful; see the notes after them.", "substrate": {"formula": "AlTaO4", "space_group": "Pbcn", "lattice_lengths_A": [4.462, 11.259, 4.749], "face": "(010)", "cells_in_the_ending": 1, "outer_planes_before_relaxing": "AlO₂, TaO₂ at 1.4 Å, TaO₂ at 2.9 Å", "on_the_relaxed_bare_face": "each element's outermost atom lies at a depth of 0.0 Å for O, 0.4 Å for Al and 1.2 Å for Ta", "hse06_gap_eV": 4.98, "r2scan_rvv10_gap_without_spin_orbit_coupling_eV": 3.94, "spin_orbit_coupling_included": true, "bare_ionisation_energy_eV": 7.74, "bare_electron_affinity_eV": 2.75}, "film": {"formula": "NbAs2", "space_group": "C2/m", "lattice_lengths_A": [9.362, 3.405, 7.82], "face": "(001)", "cells_in_the_ending": 1, "outer_planes_before_relaxing": "Nb, As at 0.6 Å, As at 2.1 Å, Nb at 2.7 Å", "on_the_relaxed_bare_face": "each element's outermost atom lies at a depth of 0.0 Å for As and 0.4 Å for Nb", "note": "The lattice lengths are the unstrained crystal's, and the bare levels the strained film's.", "bare_work_function_eV": 4.03}, "fit": "4 cells of NbAs₂(001) on 3 of AlTaO₄(010), with [110] along [001], in 63.6 Å² and 192 atoms; the film is strained by +4.8% and −4.8% in the plane and +0.0% along its normal", "values": {"electron_barrier_eV": 0.68, "hole_barrier_eV": 4.3, "work_of_separation_J_per_m2": 1.65, "shortest_distance_across_A": 2.06, "interface_dipole_eV": 0.6}, "standard_errors": {}, "definitions": {"electron_barrier_eV": "The substrate's conduction edge less the Fermi level.", "hole_barrier_eV": "The Fermi level less the substrate's valence edge.", "work_of_separation_J_per_m2": "The energy to part the interface into two relaxed slabs, with the film still strained.", "shortest_distance_across_A": "The shortest distance between an atom of the substrate and one of the film.", "interface_dipole_eV": "How far joining raises the film's levels against the substrate's, from where a common vacuum level puts them."}, "search": ["the learned potential PET-MAD, with D3's dispersion, relaxed 48 placings of 3 pairs of endings, and has a work of separation of 1.97 J/m² for this one", "AlTaO₄ ends, before relaxing and in one cell of its face, in AlO₂, TaO₂ at 1.4 Å, TaO₂ at 2.9 Å", "NbAs₂ ends, before relaxing and in one cell of its face, in Nb, As at 0.6 Å, As at 2.1 Å, Nb at 2.7 Å"], "other_endings": ["in the same DFT with NbAs₂ ending in As, As at 0.4 Å, Nb at 2.3 Å, As at 2.9 Å, which ranks 1.18 J/m² behind: electron barrier 2.75 eV, hole barrier 2.23 eV, dipole −0.51 eV and work of separation 0.45 J/m², with a bare work function of 5.00 eV for NbAs₂ and As–Al nearest across (its joined cell's furthest atom, of As, moved 0.68 Å)", "in the same DFT with NbAs₂ ending in As, Nb at 1.9 Å, As at 2.5 Å, which ranks 1.21 J/m² behind: electron barrier 1.80 eV, hole barrier 3.18 eV, dipole +0.60 eV and work of separation 0.57 J/m², with a bare work function of 5.16 eV for NbAs₂ and As–O nearest across (its joined cell's furthest atom, of As, moved 1.03 Å; less sure, for a rearranged bare slab)"], "bonding": "shortest distance across 2.06 Å (Nb–O, the film's atom first); contacts within 1.17 times their covalent radii and 0.7 Å of both atoms' shortest: Nb–O 9.4 per nm² at 2.06–2.35 Å, Nb–Al 6.3 per nm² at 2.72–2.95 Å, As–Al 1.6 per nm² at 2.72 Å", "structure": {"cell_A": [[0.0, 4.749, 0.0], [-13.388, 0.0, 0.0], [0.0, 0.0, 50.4]], "symbols": "O O Al Ta O O O O Ta Al O O O O Al Ta O O O O Ta Al O O O O Al Ta O O O O Ta Al O O O O Al Ta O O O O Ta Al O O O O Al Ta O O O O Ta Al O O O O Al Ta O O O O Ta Al O O O O Al Ta O O O O Ta Al O O O O Al Ta O O O O Ta Al O O O O Al Ta O O O O Ta Al O O O O Al Ta O O O O Ta Al O O O O Al Ta O O O O Ta Al O O O O Al Ta O O O O Ta Al O O As As Nb As As Nb As As Nb As As Nb As As Nb As As Nb As As Nb As As Nb As As Nb As As Nb As As Nb As As Nb As As Nb As As Nb As As Nb As As Nb", "substrate_atoms": 144, "positions_from_the_learned_potential_A": [[-7.74, 4.62, 7.63], [-5.64, 2.5, 7.63], [-8.92, 1.19, 7.99], [-6.69, 3.56, 8.81], [-7.96, 2.09, 9.17], [-5.43, 0.29, 9.17], [-7.69, 4.4, 10.55], [-5.7, 2.72, 10.55], [-8.93, 1.19, 10.85], [-6.69, 3.56, 11.91], [-7.74, 2.02, 12.05], [-5.65, 0.36, 12.05], [-5.66, 2.74, 13.33], [-7.73, 4.39, 13.33], [-6.69, 1.19, 13.42], [-8.93, 3.56, 14.58], [-5.68, 0.39, 14.8], [-7.7, 1.99, 14.8], [-5.47, 2.76, 16.21], [-7.91, 4.36, 16.21], [-6.69, 1.19, 16.42], [-8.93, 3.56, 17.59], [-5.5, 0.36, 17.68], [-7.89, 2.01, 17.68], [-7.89, 4.39, 18.96], [-5.5, 2.74, 18.96], [-8.93, 1.19, 19.05], [-6.69, 3.56, 20.21], [-7.91, 1.99, 20.43], [-5.47, 0.39, 20.43], [-7.7, 4.36, 21.84], [-5.68, 2.76, 21.84], [-8.93, 1.19, 22.05], [-6.69, 3.56, 23.22], [-7.73, 2.01, 23.31], [-5.66, 0.36, 23.31], [-5.65, 2.73, 24.61], [-7.74, 4.38, 24.61], [-6.7, 1.18, 24.65], [-8.93, 3.56, 25.82], [-5.69, 0.35, 26.07], [-7.68, 2.01, 26.08], [-5.33, 2.62, 27.46], [-8.03, 4.48, 27.44], [-6.68, 1.16, 27.69], [-8.83, 3.55, 28.78], [-5.91, 4.71, 29.0], [-7.5, 2.32, 28.95], [-3.28, 4.62, 7.63], [-1.18, 2.5, 7.63], [-4.46, 1.19, 7.99], [-2.23, 3.56, 8.81], [-3.5, 2.09, 9.17], [-0.96, 0.29, 9.17], [-3.22, 4.4, 10.55], [-1.24, 2.72, 10.55], [-4.46, 1.19, 10.85], [-2.23, 3.56, 11.91], [-3.27, 2.02, 12.05], [-1.19, 0.36, 12.05], [-1.19, 2.74, 13.33], [-3.27, 4.39, 13.33], [-2.23, 1.19, 13.42], [-4.46, 3.56, 14.58], [-1.22, 0.39, 14.8], [-3.24, 1.99, 14.8], [-1.01, 2.76, 16.21], [-3.45, 4.36, 16.21], [-2.23, 1.19, 16.42], [-4.46, 3.56, 17.59], [-1.04, 0.36, 17.68], [-3.42, 2.01, 17.68], [-3.42, 4.39, 18.96], [-1.04, 2.74, 18.96], [-4.46, 1.19, 19.05], [-2.23, 3.56, 20.21], [-3.45, 1.99, 20.43], [-1.01, 0.39, 20.43], [-3.24, 4.36, 21.84], [-1.22, 2.76, 21.84], [-4.46, 1.19, 22.05], [-2.23, 3.56, 23.22], [-3.27, 2.01, 23.31], [-1.19, 0.36, 23.31], [-1.18, 2.74, 24.61], [-3.25, 4.39, 24.63], [-2.22, 1.19, 24.65], [-4.46, 3.54, 25.82], [-1.22, 0.4, 26.1], [-3.2, 2.02, 26.07], [-1.0, 2.78, 27.51], [-3.54, 4.49, 27.58], [-2.19, 1.18, 27.69], [-4.51, 3.56, 28.78], [-1.07, 0.37, 29.01], [-3.22, 2.25, 28.98], [-12.21, 4.62, 7.63], [-10.1, 2.5, 7.63], [-13.39, 1.19, 7.99], [-11.16, 3.56, 8.81], [-12.42, 2.09, 9.17], [-9.89, 0.29, 9.17], [-12.15, 4.4, 10.55], [-10.16, 2.72, 10.55], [-0.0, 1.19, 10.85], [-11.16, 3.56, 11.91], [-12.2, 2.02, 12.05], [-10.11, 0.36, 12.05], [-10.12, 2.74, 13.33], [-12.19, 4.39, 13.33], [-11.16, 1.19, 13.42], [0.0, 3.56, 14.58], [-10.15, 0.39, 14.8], [-12.17, 1.99, 14.8], [-9.94, 2.76, 16.21], [-12.38, 4.36, 16.21], [-11.16, 1.19, 16.42], [0.0, 3.56, 17.59], [-9.96, 0.36, 17.68], [-12.35, 2.01, 17.68], [-12.35, 4.39, 18.96], [-9.96, 2.74, 18.96], [0.0, 1.19, 19.05], [-11.16, 3.56, 20.21], [-12.38, 1.99, 20.43], [-9.94, 0.39, 20.43], [-12.17, 4.36, 21.84], [-10.15, 2.76, 21.84], [0.0, 1.19, 22.05], [-11.16, 3.56, 23.22], [-12.19, 2.01, 23.31], [-10.12, 0.36, 23.31], [-10.13, 2.74, 24.62], [-12.2, 4.38, 24.62], [-11.16, 1.18, 24.66], [-13.38, 3.55, 25.83], [-10.19, 0.37, 26.08], [-12.17, 1.99, 26.09], [-9.86, 2.68, 27.56], [-12.39, 4.36, 27.52], [-11.16, 1.18, 27.71], [-0.02, 3.56, 28.8], [-10.11, 0.22, 28.99], [-12.34, 2.05, 28.99], [-4.48, 4.03, 42.77], [-2.22, 0.27, 42.26], [-4.15, 0.15, 40.29], [-3.16, 2.52, 39.74], [-2.3, 0.04, 38.21], [-4.65, 3.59, 37.65], [-3.25, 2.27, 35.8], [-4.17, 0.1, 35.35], [-2.74, 3.54, 33.5], [-1.72, 1.13, 32.93], [-4.25, 4.58, 31.35], [-3.25, 2.18, 31.04], [-1.13, 2.84, 42.77], [-12.26, 3.83, 42.26], [-0.81, 3.71, 40.29], [-13.2, 1.33, 39.74], [-12.34, 3.6, 38.21], [-1.3, 2.4, 37.65], [-13.29, 1.08, 35.8], [-0.81, 3.66, 35.36], [-12.81, 2.33, 33.49], [-11.82, 4.72, 32.94], [-0.81, 3.41, 31.35], [-13.16, 1.06, 30.83], [-11.17, 1.66, 42.77], [-8.92, 2.65, 42.26], [-10.85, 2.52, 40.29], [-9.85, 0.14, 39.74], [-8.99, 2.41, 38.21], [-11.34, 1.21, 37.65], [-9.94, 4.64, 35.8], [-10.88, 2.49, 35.36], [-9.43, 1.18, 33.55], [-8.42, 3.53, 32.97], [-10.88, 2.27, 31.47], [-9.92, 4.64, 31.04], [-7.82, 0.47, 42.77], [-5.57, 1.46, 42.26], [-7.5, 1.33, 40.29], [-6.5, 3.71, 39.74], [-5.64, 1.22, 38.21], [-7.99, 0.03, 37.65], [-6.59, 3.46, 35.8], [-7.49, 1.28, 35.37], [-6.1, 4.69, 33.5], [-5.16, 2.32, 32.91], [-7.58, 1.11, 31.54], [-6.72, 3.49, 30.78]], "relaxed_positions_A": [[-7.74, 4.62, 7.63], [-5.64, 2.5, 7.63], [-8.92, 1.19, 7.99], [-6.69, 3.56, 8.81], [-7.96, 2.09, 9.17], [-5.43, 0.29, 9.17], [-7.69, 4.4, 10.55], [-5.7, 2.72, 10.55], [-8.93, 1.19, 10.85], [-6.69, 3.56, 11.91], [-7.74, 2.02, 12.05], [-5.65, 0.36, 12.05], [-5.66, 2.74, 13.33], [-7.73, 4.39, 13.33], [-6.69, 1.19, 13.42], [-8.93, 3.56, 14.58], [-5.68, 0.39, 14.8], [-7.7, 1.99, 14.8], [-5.47, 2.76, 16.21], [-7.91, 4.36, 16.21], [-6.69, 1.19, 16.42], [-8.93, 3.56, 17.59], [-5.5, 0.36, 17.68], [-7.89, 2.01, 17.68], [-7.89, 4.39, 18.96], [-5.5, 2.74, 18.96], [-8.93, 1.19, 19.05], [-6.69, 3.56, 20.21], [-7.91, 1.99, 20.43], [-5.47, 0.39, 20.43], [-7.7, 4.36, 21.84], [-5.68, 2.76, 21.84], [-8.93, 1.19, 22.05], [-6.69, 3.56, 23.22], [-7.73, 2.01, 23.31], [-5.66, 0.36, 23.31], [-5.64, 2.74, 24.59], [-7.74, 4.38, 24.59], [-6.7, 1.19, 24.69], [-8.94, 3.56, 25.83], [-5.68, 0.35, 26.04], [-7.69, 2.0, 26.07], [-5.32, 2.61, 27.43], [-8.0, 4.45, 27.42], [-6.66, 1.14, 27.7], [-8.83, 3.53, 28.78], [-5.92, 4.71, 29.0], [-7.5, 2.3, 28.92], [-3.28, 4.62, 7.63], [-1.18, 2.5, 7.63], [-4.46, 1.19, 7.99], [-2.23, 3.56, 8.81], [-3.5, 2.09, 9.17], [-0.96, 0.29, 9.17], [-3.22, 4.4, 10.55], [-1.24, 2.72, 10.55], [-4.46, 1.19, 10.85], [-2.23, 3.56, 11.91], [-3.27, 2.02, 12.05], [-1.19, 0.36, 12.05], [-1.19, 2.74, 13.33], [-3.27, 4.39, 13.33], [-2.23, 1.19, 13.42], [-4.46, 3.56, 14.58], [-1.22, 0.39, 14.8], [-3.24, 1.99, 14.8], [-1.01, 2.76, 16.21], [-3.45, 4.36, 16.21], [-2.23, 1.19, 16.42], [-4.46, 3.56, 17.59], [-1.04, 0.36, 17.68], [-3.42, 2.01, 17.68], [-3.42, 4.39, 18.96], [-1.04, 2.74, 18.96], [-4.46, 1.19, 19.05], [-2.23, 3.56, 20.21], [-3.45, 1.99, 20.43], [-1.01, 0.39, 20.43], [-3.24, 4.36, 21.84], [-1.22, 2.76, 21.84], [-4.46, 1.19, 22.05], [-2.23, 3.56, 23.22], [-3.27, 2.01, 23.31], [-1.19, 0.36, 23.31], [-1.18, 2.74, 24.58], [-3.26, 4.39, 24.6], [-2.22, 1.19, 24.68], [-4.45, 3.55, 25.83], [-1.21, 0.4, 26.07], [-3.19, 2.03, 26.05], [-0.97, 2.8, 27.51], [-3.56, 4.48, 27.56], [-2.18, 1.19, 27.68], [-4.53, 3.53, 28.8], [-1.1, 0.39, 29.0], [-3.17, 2.26, 28.96], [-12.21, 4.62, 7.63], [-10.1, 2.5, 7.63], [-13.39, 1.19, 7.99], [-11.16, 3.56, 8.81], [-12.42, 2.09, 9.17], [-9.89, 0.29, 9.17], [-12.15, 4.4, 10.55], [-10.16, 2.72, 10.55], [-0.0, 1.19, 10.85], [-11.16, 3.56, 11.91], [-12.2, 2.02, 12.05], [-10.11, 0.36, 12.05], [-10.12, 2.74, 13.33], [-12.19, 4.39, 13.33], [-11.16, 1.19, 13.42], [0.0, 3.56, 14.58], [-10.15, 0.39, 14.8], [-12.17, 1.99, 14.8], [-9.94, 2.76, 16.21], [-12.38, 4.36, 16.21], [-11.16, 1.19, 16.42], [0.0, 3.56, 17.59], [-9.96, 0.36, 17.68], [-12.35, 2.01, 17.68], [-12.35, 4.39, 18.96], [-9.96, 2.74, 18.96], [0.0, 1.19, 19.05], [-11.16, 3.56, 20.21], [-12.38, 1.99, 20.43], [-9.94, 0.39, 20.43], [-12.17, 4.36, 21.84], [-10.15, 2.76, 21.84], [0.0, 1.19, 22.05], [-11.16, 3.56, 23.22], [-12.19, 2.01, 23.31], [-10.12, 0.36, 23.31], [-10.13, 2.73, 24.59], [-12.2, 4.39, 24.59], [-11.16, 1.18, 24.7], [-13.38, 3.54, 25.85], [-10.17, 0.36, 26.07], [-12.16, 2.0, 26.08], [-9.87, 2.69, 27.53], [-12.39, 4.39, 27.46], [-11.18, 1.18, 27.75], [0.05, 3.64, 28.85], [-10.01, 0.27, 28.95], [-12.34, 2.09, 28.97], [-4.51, 3.99, 42.8], [-2.25, 0.23, 42.29], [-4.19, 0.11, 40.31], [-3.19, 2.48, 39.77], [-2.33, -0.0, 38.24], [-4.68, 3.55, 37.68], [-3.28, 2.23, 35.82], [-4.21, 0.06, 35.39], [-2.77, 3.47, 33.53], [-1.76, 1.08, 32.9], [-4.25, 4.57, 31.44], [-3.28, 2.2, 31.02], [-1.16, 2.81, 42.8], [-12.3, 3.8, 42.29], [-0.84, 3.67, 40.31], [-13.23, 1.29, 39.77], [-12.37, 3.56, 38.24], [-1.33, 2.36, 37.68], [-13.32, 1.04, 35.82], [-0.87, 3.62, 35.39], [-12.84, 2.29, 33.49], [-11.86, 4.67, 32.93], [-0.87, 3.37, 31.4], [-13.19, 0.99, 30.83], [-11.2, 1.62, 42.8], [-8.95, 2.61, 42.29], [-10.88, 2.48, 40.31], [-9.88, 0.11, 39.77], [-9.02, 2.37, 38.24], [-11.38, 1.18, 37.68], [-9.98, 4.61, 35.82], [-10.92, 2.44, 35.4], [-9.49, 1.12, 33.56], [-8.47, 3.48, 32.92], [-10.93, 2.25, 31.54], [-9.99, 4.61, 30.98], [-7.86, 0.43, 42.8], [-5.6, 1.42, 42.29], [-7.53, 1.3, 40.31], [-6.54, 3.67, 39.77], [-5.68, 1.19, 38.24], [-8.03, -0.01, 37.68], [-6.63, 3.42, 35.82], [-7.55, 1.24, 35.4], [-6.16, 4.67, 33.52], [-5.19, 2.31, 32.89], [-7.62, 1.06, 31.57], [-6.67, 3.46, 30.79]], "largest_force_eV_per_A": 0.054}, "notes_on_the_results": {"warnings": ["NbAs₂ has few states at its Fermi level, which its faces, strain or doping can therefore move, and it's calculated without spin–orbit coupling."]}, "run_times": ["structure search with the learned potential PET-MAD and D3 (192 atoms): 725 s on 16 vCPUs (AMD EPYC).", "r²SCAN+rVV10 potentials and edges of a bulk crystal in our DFT code (24 atoms): 7 s on 16 vCPUs (AMD EPYC).", "HSE06 band edges of a bulk crystal in our DFT code (24 atoms): 12 s on 60 vCPUs (AMD EPYC).", "r²SCAN+rVV10 relaxation of a slab in our DFT code, 7 runs (48 to 192 atoms): 90 to 1,213 s each on 16 vCPUs (AMD EPYC, Intel Xeon).", "r²SCAN+rVV10 single point of a slab in our DFT code, 4 runs (144 to 192 atoms): 236 to 687 s each on 60 vCPUs (AMD EPYC, Intel Xeon).", "r²SCAN+rVV10 single point of a slab in our DFT code, 3 runs (48 atoms): 82 to 200 s each on 16 vCPUs (AMD EPYC)."]}